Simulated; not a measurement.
{"material": "P6₃/mmc Ru(10-11) on 6H SiC(10-10)", "family": "metals on semiconductors and insulators", "design": {"substrate": "SiC 6H", "film": "Ru", "fit": 1}, "method": "One abrupt interface between two stoichiometric slabs in vacuum, at 0 K, with the film strained to the substrate. Each crystal was relaxed beforehand in r²SCAN+rVV10 in VASP. The learned potential PET-MAD ranked its faces and endings, and with D3 chose the arrangement, and but for a ferromagnet set the film's thinning and inner displacements and each slab's far face, which DFT holds as they are. r²SCAN+rVV10 in our DFT code (PAW, 480 eV, dipole correction) relaxed up to 6 Å on each side of the interface, and the same atoms of each slab alone, for up to three pairs of endings. The values are those of the pair with the highest work of separation less what its two cuts cost in the potential. Band edges are those of the unstrained bulk crystals in HSE06, plus any spin–orbit shift from r²SCAN in VASP, lined up by the atoms' potentials in each slab's middle, and followed to the interface along any field there.", "check_against_measurements": {"summary": "The barriers were compared with published measurements on 249 pairs, whatever face was measured and with a pair's two barriers related by its measured gap, and were 0.45 eV off for electrons and 0.53 for holes (root mean square), with the largest misses on wide gaps. Their differences between two substrates under one metal beat predicting none, though for electrons only narrowly without the gaps of over 5 eV, but those between two metals on one substrate didn't: they were 0.44 eV off against 0.38, though 70% of those measured at 0.2 eV or more had the right sign. The works were compared with those of 62 pairs, mostly from liquid drops on ceramics or glass and then raised by 28% (the median by which the solid metals' calculated surface energies exceed their liquids' measured surface tensions), and were 0.76 J/m² too high on average, most of all on nitrides, SiC and diamond, and their differences were worse than predicting none (1.04 against 0.54 J/m²). The dipole is unchecked. Where two metals' barriers were calculated to differ by 0.65 eV or more, the measured difference was typically a third of that, so a ranking of metals is the calculation's, and may not hold in real contacts. The 25 electron barriers that were calculated at 0.6 eV or less, with 1.5 eV or more for holes, were 0.5 eV too low on average. About a fifth of the library was added after this comparison: most of its magnets, ordered alloys and semimetals, every crystal of over 24 atoms, and those with Pr, Nd or a noble gas. Eleven electron barriers with those metals, seven of them Cr's, were then 0.77 eV off, or 0.43 without Cr on BN, which was 2.2 eV too low. Three more were stopped unfinished.", "properties": {"electron barrier": {"bar": "missed, with an error in a change of substrate of 0.63 eV, against a bar of 0.40 and 1.31 for predicting no change", "least_change_taken_as_resolved": "0.65 eV"}, "hole barrier": {"bar": "missed, with an error in a change of substrate of 0.80 eV, against a bar of 0.40 and 1.71 for predicting no change", "least_change_taken_as_resolved": "0.8 eV"}}, "failed": {"a barrier's change between two metals on one substrate": "an error of 0.44 eV, against a bar of 0.40 and 0.38 for predicting no change", "work of separation": "an error in a change of 1.04 J/m², against a bar of 0.45 and 0.54 for predicting no change"}}, "warnings": ["Nothing tests whether the two crystals would react, or whether this interface could be grown. Other faces, endings or oxygen contents can give very different values."], "caution": "Some of these results are doubtful; see the notes after them.", "substrate": {"formula": "SiC", "space_group": "P6_3mc (6H)", "lattice_lengths_A": [3.074, 3.074, 15.086], "face": "(10-10)", "cells_in_the_ending": 1, "outer_planes_before_relaxing": "Si₂C₂, Si₂C₂ at 0.9 Å, Si₂C₂ at 1.8 Å, Si₂C₂ at 2.7 Å", "hse06_gap_eV": 2.91, "spin_orbit_coupling_included": false, "bare_ionisation_energy_eV": 6.43, "bare_electron_affinity_eV": 3.51}, "film": {"formula": "Ru", "space_group": "P6_3/mmc", "lattice_lengths_A": [2.699, 2.699, 4.267], "face": "(10-11)", "cells_in_the_ending": 1, "outer_planes_before_relaxing": "Ru, Ru at 0.3 Å, Ru at 2.1 Å, Ru at 2.4 Å", "bare_work_function_eV": 5.02}, "fit": "7 cells of Ru(10-11) on 2 of SiC(10-10), with [1-10-1] along [1-210], in 92.8 Å² and 252 atoms; the film is strained by +4.4% and −3.4% in the plane and +0.1% along its normal", "values": {"electron_barrier_eV": 1.57, "hole_barrier_eV": 1.34, "work_of_separation_J_per_m2": 4.12, "shortest_distance_across_A": 1.94, "interface_dipole_eV": -0.07}, "standard_errors": {}, "definitions": {"electron_barrier_eV": "The substrate's conduction edge less the Fermi level.", "hole_barrier_eV": "The Fermi level less the substrate's valence edge.", "work_of_separation_J_per_m2": "The energy to part the interface into two relaxed slabs, with the film still strained.", "shortest_distance_across_A": "The shortest distance between an atom of the substrate and one of the film.", "interface_dipole_eV": "How far joining raises the film's levels against the substrate's, from where a common vacuum level puts them."}, "search": ["the learned potential PET-MAD, with D3's dispersion, relaxed 48 placings of 3 pairs of endings, and has a work of separation of 4.12 J/m² for this one", "SiC ends, before relaxing and in one cell of its face, in Si₂C₂, Si₂C₂ at 0.9 Å, Si₂C₂ at 1.8 Å, Si₂C₂ at 2.7 Å", "Ru ends, before relaxing and in one cell of its face, in Ru, Ru at 0.3 Å, Ru at 2.1 Å, Ru at 2.4 Å"], "other_endings": ["in the same DFT with SiC ending in SiC, Si₂C₂ at 0.9 Å, Si₂C₂ at 1.8 Å, Si₂C₂ at 2.7 Å, which ranks 0.21 J/m² behind: electron barrier 1.49 eV, hole barrier 1.43 eV, dipole +0.06 eV and work of separation 3.86 J/m²", "in the same DFT with SiC ending in Si, SiC₂ at 0.9 Å, Si₂C₂ at 1.8 Å, Si₂C₂ at 2.7 Å, which ranks 0.58 J/m² behind: electron barrier 1.64 eV, hole barrier 1.27 eV, dipole +0.15 eV and work of separation 3.84 J/m²"], "bonding": "shortest distance across 1.94 Å (Ru–C, the film's atom first); contacts within 1.17 times their covalent radii and 0.7 Å of both atoms' shortest: Ru–C 11.9 per nm² at 1.94–2.52 Å, Ru–Si 16.2 per nm² at 2.24–2.75 Å", "structure": {"cell_A": [[6.149, 0.0, 0.0], [0.0, 15.086, 0.0], [0.0, 0.0, 43.2]], "symbols": "Si Si C C Si Si C C Si Si C C Si Si C C Si Si C C Si Si C C Si Si C C Si Si C C Si Si C C Si Si C C Si Si C C Si Si C C Si Si C C Si Si C C Si Si C C Si Si C C Si Si C C Si Si C C Si Si C C Si Si C C Si Si C C Si Si C C Si Si C C Si Si C C Si Si C C Si Si C C Si Si C C Si Si C C Si Si C C Si Si C C Si Si C C Si Si C C Si Si C C Si Si C C Si Si C C Si Si C C Si Si C C Si Si C C Si Si C C Si Si C C Si Si C C Si Si C C Ru Ru Ru Ru Ru Ru Ru Ru Ru Ru Ru Ru Ru Ru Ru Ru Ru Ru Ru Ru Ru Ru Ru Ru Ru Ru Ru Ru Ru Ru Ru Ru Ru Ru Ru Ru Ru Ru Ru Ru Ru Ru Ru Ru Ru Ru Ru Ru Ru Ru Ru Ru Ru Ru Ru Ru Ru Ru Ru Ru Ru Ru Ru Ru Ru Ru Ru Ru Ru Ru Ru Ru Ru Ru Ru Ru Ru Ru Ru Ru Ru Ru Ru Ru", "substrate_atoms": 168, "positions_from_the_learned_potential_A": [[1.54, 5.04, 6.74], [1.53, 10.2, 7.01], [1.53, 6.83, 6.88], [1.54, 11.92, 6.76], [6.15, 0.13, 7.9], [6.14, 7.48, 7.56], [6.14, 9.38, 7.6], [0.0, 1.85, 7.78], [1.54, 12.54, 8.47], [1.54, 2.52, 8.48], [1.54, 14.41, 8.5], [1.54, 4.38, 8.54], [0.0, 5.03, 9.41], [6.15, 10.07, 9.44], [6.15, 6.91, 9.42], [6.15, 11.94, 9.41], [1.54, 0.03, 10.33], [1.54, 7.53, 10.29], [1.54, 9.43, 10.29], [1.54, 1.9, 10.32], [3.07, 12.57, 11.18], [3.07, 2.52, 11.19], [3.07, 14.45, 11.18], [3.07, 4.41, 11.19], [1.54, 5.03, 12.08], [1.54, 10.06, 12.08], [1.54, 6.92, 12.08], [1.54, 11.95, 12.08], [0.0, 0.0, 12.96], [0.0, 7.55, 12.96], [0.0, 9.44, 12.96], [0.0, 1.9, 12.96], [1.54, 12.57, 13.85], [1.54, 2.52, 13.85], [1.54, 14.46, 13.85], [1.54, 4.41, 13.85], [0.0, 5.03, 14.74], [0.0, 10.06, 14.74], [0.0, 6.92, 14.74], [0.0, 11.95, 14.74], [1.54, 0.0, 15.63], [1.54, 7.55, 15.63], [1.54, 9.44, 15.63], [1.54, 1.9, 15.63], [3.07, 12.57, 16.51], [3.07, 2.52, 16.51], [3.07, 14.46, 16.51], [3.07, 4.41, 16.51], [1.54, 5.03, 17.4], [1.54, 10.06, 17.4], [1.54, 6.92, 17.4], [1.54, 11.95, 17.4], [0.0, 0.0, 18.29], [0.0, 7.55, 18.29], [0.0, 9.44, 18.29], [0.0, 1.9, 18.29], [1.54, 12.57, 19.18], [1.54, 2.52, 19.18], [1.54, 14.46, 19.18], [1.54, 4.41, 19.18], [0.01, 5.04, 20.07], [6.14, 10.05, 20.11], [0.01, 6.92, 20.06], [6.14, 11.94, 20.05], [1.52, 15.08, 20.92], [1.55, 7.58, 20.95], [1.53, 9.45, 21.02], [1.52, 1.9, 20.94], [3.06, 12.54, 21.83], [3.07, 2.56, 21.77], [3.06, 14.43, 21.73], [3.1, 4.43, 21.86], [1.57, 5.11, 22.75], [1.53, 10.0, 22.89], [1.57, 6.96, 22.7], [1.49, 11.9, 22.68], [6.1, 0.01, 23.51], [0.07, 7.5, 23.68], [6.14, 9.41, 23.84], [6.12, 1.89, 23.64], [1.42, 12.7, 24.32], [1.64, 2.15, 24.57], [1.52, 14.54, 24.27], [1.73, 5.08, 24.64], [4.61, 5.04, 6.74], [4.61, 10.2, 7.01], [4.61, 6.83, 6.88], [4.61, 11.92, 6.76], [3.07, 0.13, 7.9], [3.07, 7.48, 7.56], [3.07, 9.38, 7.6], [3.08, 1.85, 7.78], [4.61, 12.54, 8.47], [4.61, 2.52, 8.48], [4.61, 14.41, 8.5], [4.61, 4.38, 8.54], [3.08, 5.03, 9.41], [3.07, 10.07, 9.44], [3.07, 6.91, 9.42], [3.07, 11.94, 9.41], [4.61, 0.03, 10.33], [4.61, 7.53, 10.29], [4.61, 9.43, 10.29], [4.61, 1.9, 10.32], [6.15, 12.57, 11.18], [6.15, 2.52, 11.19], [6.15, 14.45, 11.18], [0.0, 4.41, 11.19], [4.61, 5.03, 12.08], [4.61, 10.06, 12.08], [4.61, 6.92, 12.08], [4.61, 11.95, 12.08], [3.07, 0.0, 12.96], [3.07, 7.55, 12.96], [3.07, 9.44, 12.96], [3.07, 1.9, 12.96], [4.61, 12.57, 13.85], [4.61, 2.52, 13.85], [4.61, 14.46, 13.85], [4.61, 4.41, 13.85], [3.07, 5.03, 14.74], [3.07, 10.06, 14.74], [3.07, 6.92, 14.74], [3.07, 11.95, 14.74], [4.61, 0.0, 15.63], [4.61, 7.55, 15.63], [4.61, 9.44, 15.63], [4.61, 1.9, 15.63], [6.15, 12.57, 16.51], [6.15, 2.52, 16.51], [6.15, 14.46, 16.51], [6.15, 4.41, 16.51], [4.61, 5.03, 17.4], [4.61, 10.06, 17.4], [4.61, 6.92, 17.4], [4.61, 11.95, 17.4], [3.07, 0.0, 18.29], [3.07, 7.55, 18.29], [3.07, 9.44, 18.29], [3.07, 1.9, 18.29], [4.61, 12.57, 19.18], [4.61, 2.52, 19.18], [4.61, 14.46, 19.18], [4.61, 4.41, 19.18], [3.08, 5.05, 20.07], [3.07, 10.05, 20.11], [3.09, 6.93, 20.07], [3.07, 11.93, 20.06], [4.6, 0.0, 20.91], [4.63, 7.57, 20.97], [4.61, 9.45, 21.04], [4.62, 1.91, 20.95], [6.11, 12.54, 21.82], [0.01, 2.54, 21.86], [6.13, 14.44, 21.76], [0.04, 4.41, 21.88], [4.65, 5.08, 22.74], [4.59, 10.01, 22.93], [4.67, 6.93, 22.73], [4.58, 11.89, 22.76], [3.06, 15.08, 23.45], [3.12, 7.48, 23.67], [3.05, 9.34, 23.77], [3.08, 1.87, 23.47], [4.54, 12.58, 24.53], [4.51, 2.61, 24.42], [4.57, 14.44, 24.22], [4.57, 4.5, 24.49], [5.83, 3.79, 36.46], [0.43, 1.27, 36.17], [2.4, 1.26, 34.49], [0.52, 3.03, 34.18], [0.71, 0.93, 32.45], [4.98, 2.69, 32.1], [0.78, 2.75, 30.43], [1.53, 0.16, 30.12], [5.24, 2.43, 28.42], [1.56, 1.92, 28.09], [1.8, 14.93, 26.33], [6.06, 1.63, 26.1], [0.56, 12.41, 36.46], [1.31, 9.89, 36.17], [3.28, 9.88, 34.49], [1.4, 11.65, 34.18], [1.59, 9.56, 32.45], [5.86, 11.31, 32.1], [1.68, 11.32, 30.41], [2.41, 8.77, 30.02], [6.14, 10.98, 28.29], [2.48, 10.57, 27.98], [2.78, 8.52, 26.01], [0.84, 10.24, 25.82], [4.07, 1.63, 36.46], [4.82, 14.2, 36.17], [0.64, 14.19, 34.49], [4.91, 0.87, 34.18], [5.1, 13.87, 32.45], [3.22, 0.53, 32.1], [5.17, 0.58, 30.44], [5.95, 13.07, 30.09], [3.46, 0.22, 28.48], [6.01, 14.92, 28.05], [0.09, 12.71, 26.34], [4.36, 14.57, 26.2], [4.95, 10.26, 36.46], [5.7, 7.73, 36.17], [1.52, 7.73, 34.49], [5.79, 9.49, 34.18], [5.98, 7.4, 32.45], [4.1, 9.15, 32.1], [6.06, 9.19, 30.36], [0.66, 6.67, 30.0], [4.36, 8.83, 28.28], [0.77, 8.48, 27.85], [0.92, 6.32, 26.07], [5.31, 8.18, 25.84], [2.31, 14.57, 36.46], [3.06, 12.04, 36.17], [5.03, 12.04, 34.49], [3.16, 13.8, 34.18], [3.35, 11.71, 32.45], [1.46, 13.46, 32.1], [3.43, 13.49, 30.45], [4.18, 10.92, 30.05], [1.76, 13.17, 28.41], [4.29, 12.79, 28.1], [4.51, 10.63, 26.33], [2.68, 12.34, 26.15], [3.19, 8.1, 36.46], [3.94, 5.58, 36.17], [5.91, 5.57, 34.49], [4.04, 7.34, 34.18], [4.23, 5.25, 32.45], [2.34, 7.0, 32.1], [4.29, 7.04, 30.36], [5.03, 4.5, 30.09], [2.61, 6.73, 28.18], [5.12, 6.35, 27.88], [5.27, 4.19, 26.35], [3.4, 5.87, 25.59], [1.43, 5.94, 36.46], [2.18, 3.42, 36.17], [4.16, 3.42, 34.49], [2.28, 5.18, 34.18], [2.47, 3.09, 32.45], [0.59, 4.84, 32.1], [2.53, 4.93, 30.42], [3.29, 2.37, 30.07], [0.81, 4.57, 28.4], [3.34, 4.18, 28.07], [3.55, 2.01, 26.53], [1.71, 3.84, 26.11]], "relaxed_positions_A": [[1.54, 5.04, 6.74], [1.53, 10.2, 7.01], [1.53, 6.83, 6.88], [1.54, 11.92, 6.76], [6.15, 0.13, 7.9], [6.14, 7.48, 7.56], [6.14, 9.38, 7.6], [0.0, 1.85, 7.78], [1.54, 12.54, 8.47], [1.54, 2.52, 8.48], [1.54, 14.41, 8.5], [1.54, 4.38, 8.54], [0.0, 5.03, 9.41], [6.15, 10.07, 9.44], [6.15, 6.91, 9.42], [6.15, 11.94, 9.41], [1.54, 0.03, 10.33], [1.54, 7.53, 10.29], [1.54, 9.43, 10.29], [1.54, 1.9, 10.32], [3.07, 12.57, 11.18], [3.07, 2.52, 11.19], [3.07, 14.45, 11.18], [3.07, 4.41, 11.19], [1.54, 5.03, 12.08], [1.54, 10.06, 12.08], [1.54, 6.92, 12.08], [1.54, 11.95, 12.08], [0.0, 0.0, 12.96], [0.0, 7.55, 12.96], [0.0, 9.44, 12.96], [0.0, 1.9, 12.96], [1.54, 12.57, 13.85], [1.54, 2.52, 13.85], [1.54, 14.46, 13.85], [1.54, 4.41, 13.85], [0.0, 5.03, 14.74], [0.0, 10.06, 14.74], [0.0, 6.92, 14.74], [0.0, 11.95, 14.74], [1.54, 0.0, 15.63], [1.54, 7.55, 15.63], [1.54, 9.44, 15.63], [1.54, 1.9, 15.63], [3.07, 12.57, 16.51], [3.07, 2.52, 16.51], [3.07, 14.46, 16.51], [3.07, 4.41, 16.51], [1.54, 5.03, 17.4], [1.54, 10.06, 17.4], [1.54, 6.92, 17.4], [1.54, 11.95, 17.4], [0.0, 0.0, 18.29], [0.0, 7.55, 18.29], [0.0, 9.44, 18.29], [0.0, 1.9, 18.29], [1.54, 12.57, 19.18], [1.54, 2.52, 19.18], [1.54, 14.46, 19.18], [1.54, 4.41, 19.18], [0.01, 5.04, 20.08], [6.14, 10.06, 20.11], [0.01, 6.93, 20.07], [6.14, 11.94, 20.06], [1.53, 15.08, 20.92], [1.54, 7.58, 20.96], [1.53, 9.45, 21.03], [1.53, 1.9, 20.94], [3.05, 12.54, 21.83], [3.07, 2.56, 21.77], [3.06, 14.43, 21.74], [3.09, 4.44, 21.86], [1.58, 5.11, 22.77], [1.53, 10.01, 22.91], [1.56, 6.96, 22.72], [1.48, 11.9, 22.7], [6.11, 0.02, 23.5], [0.05, 7.51, 23.67], [6.13, 9.41, 23.86], [6.13, 1.9, 23.64], [1.41, 12.71, 24.35], [1.65, 2.16, 24.55], [1.52, 14.55, 24.28], [1.77, 5.03, 24.66], [4.61, 5.04, 6.74], [4.61, 10.2, 7.01], [4.61, 6.83, 6.88], [4.61, 11.92, 6.76], [3.07, 0.13, 7.9], [3.07, 7.48, 7.56], [3.07, 9.38, 7.6], [3.08, 1.85, 7.78], [4.61, 12.54, 8.47], [4.61, 2.52, 8.48], [4.61, 14.41, 8.5], [4.61, 4.38, 8.54], [3.08, 5.03, 9.41], [3.07, 10.07, 9.44], [3.07, 6.91, 9.42], [3.07, 11.94, 9.41], [4.61, 0.03, 10.33], [4.61, 7.53, 10.29], [4.61, 9.43, 10.29], [4.61, 1.9, 10.32], [6.15, 12.57, 11.18], [6.15, 2.52, 11.19], [6.15, 14.45, 11.18], [0.0, 4.41, 11.19], [4.61, 5.03, 12.08], [4.61, 10.06, 12.08], [4.61, 6.92, 12.08], [4.61, 11.95, 12.08], [3.07, 0.0, 12.96], [3.07, 7.55, 12.96], [3.07, 9.44, 12.96], [3.07, 1.9, 12.96], [4.61, 12.57, 13.85], [4.61, 2.52, 13.85], [4.61, 14.46, 13.85], [4.61, 4.41, 13.85], [3.07, 5.03, 14.74], [3.07, 10.06, 14.74], [3.07, 6.92, 14.74], [3.07, 11.95, 14.74], [4.61, 0.0, 15.63], [4.61, 7.55, 15.63], [4.61, 9.44, 15.63], [4.61, 1.9, 15.63], [6.15, 12.57, 16.51], [6.15, 2.52, 16.51], [6.15, 14.46, 16.51], [6.15, 4.41, 16.51], [4.61, 5.03, 17.4], [4.61, 10.06, 17.4], [4.61, 6.92, 17.4], [4.61, 11.95, 17.4], [3.07, 0.0, 18.29], [3.07, 7.55, 18.29], [3.07, 9.44, 18.29], [3.07, 1.9, 18.29], [4.61, 12.57, 19.18], [4.61, 2.52, 19.18], [4.61, 14.46, 19.18], [4.61, 4.41, 19.18], [3.08, 5.05, 20.07], [3.07, 10.05, 20.11], [3.08, 6.93, 20.07], [3.07, 11.93, 20.06], [4.6, 0.0, 20.92], [4.63, 7.57, 20.97], [4.61, 9.45, 21.04], [4.63, 1.91, 20.95], [6.1, 12.55, 21.83], [0.01, 2.55, 21.85], [6.14, 14.44, 21.77], [0.04, 4.42, 21.89], [4.65, 5.07, 22.75], [4.59, 10.02, 22.92], [4.67, 6.93, 22.73], [4.58, 11.9, 22.77], [3.07, 15.09, 23.46], [3.11, 7.48, 23.68], [3.05, 9.34, 23.78], [3.09, 1.88, 23.47], [4.52, 12.6, 24.54], [4.53, 2.6, 24.42], [4.58, 14.46, 24.24], [4.6, 4.51, 24.52], [5.84, 3.73, 36.48], [0.44, 1.21, 36.19], [2.42, 1.2, 34.51], [0.54, 2.97, 34.2], [0.73, 0.87, 32.47], [4.99, 2.63, 32.12], [0.78, 2.7, 30.46], [1.54, 0.13, 30.14], [5.25, 2.4, 28.43], [1.58, 1.89, 28.13], [1.8, 14.92, 26.35], [6.07, 1.62, 26.14], [0.57, 12.35, 36.48], [1.32, 9.83, 36.19], [3.3, 9.82, 34.51], [1.42, 11.59, 34.2], [1.61, 9.5, 32.47], [5.87, 11.25, 32.12], [1.69, 11.27, 30.42], [2.43, 8.73, 30.03], [6.15, 10.94, 28.3], [2.51, 10.56, 28.01], [2.79, 8.47, 26.06], [0.86, 10.23, 25.89], [4.09, 1.57, 36.48], [4.84, 14.14, 36.19], [0.66, 14.13, 34.51], [4.93, 0.81, 34.2], [5.12, 13.81, 32.47], [3.24, 0.47, 32.12], [5.18, 0.55, 30.46], [5.95, 13.03, 30.11], [3.48, 0.19, 28.5], [6.02, 14.91, 28.05], [0.07, 12.7, 26.36], [4.35, 14.54, 26.23], [4.96, 10.2, 36.48], [5.71, 7.67, 36.19], [1.54, 7.67, 34.51], [5.81, 9.43, 34.2], [6.0, 7.34, 32.47], [4.12, 9.09, 32.12], [6.07, 9.14, 30.38], [0.66, 6.63, 30.02], [4.37, 8.8, 28.29], [0.79, 8.46, 27.85], [0.94, 6.26, 26.14], [5.36, 8.18, 25.84], [2.33, 14.51, 36.48], [3.08, 11.98, 36.19], [5.05, 11.98, 34.51], [3.17, 13.74, 34.2], [3.37, 11.65, 32.47], [1.48, 13.4, 32.12], [3.43, 13.44, 30.46], [4.2, 10.88, 30.07], [1.75, 13.17, 28.42], [4.29, 12.74, 28.11], [4.49, 10.62, 26.34], [2.66, 12.34, 26.17], [3.21, 8.04, 36.48], [3.96, 5.52, 36.19], [5.93, 5.51, 34.51], [4.05, 7.28, 34.2], [4.24, 5.19, 32.47], [2.36, 6.94, 32.12], [4.3, 7.0, 30.39], [5.04, 4.47, 30.1], [2.61, 6.7, 28.23], [5.14, 6.3, 27.93], [5.25, 4.18, 26.36], [3.42, 5.88, 25.61], [1.45, 5.88, 36.48], [2.2, 3.36, 36.19], [4.17, 3.36, 34.51], [2.3, 5.12, 34.2], [2.49, 3.03, 32.47], [0.6, 4.78, 32.12], [2.54, 4.88, 30.43], [3.3, 2.32, 30.1], [0.81, 4.55, 28.42], [3.34, 4.14, 28.08], [3.55, 2.0, 26.54], [1.69, 3.8, 26.15]], "largest_force_eV_per_A": 0.053}, "notes_on_the_results": {"known_limit": "The crystals have begun to react or mix, which the values include, where atoms have lost at least half of their shortest bonds to their own crystal and are bonded to the other: 1 C of SiC (from Si to Ru). Against measurements of liquid metals on crystals with a gap, this method's works of separation did worse than predicting no change. They are those of ideal, clean faces, and can be many times the measured ones, above all on diamond, SiC and nitrides. Where a line on other endings gives only their values, their warnings weren't printed. Such an ending may have a field, charge in its bands, next to no gap or rearranged atoms, as about half of those in a test of junctions did.", "warnings": ["Alone, the slab of SiC carries a field, by which its bare levels were moved 0.22 eV.", "Alone, the slab of SiC has states deep in its gap, as a face that isn't fully reconstructed does. Its bare levels, the dipole and the work may therefore be far from a real surface's."]}, "run_times": ["structure search with the learned potential PET-MAD and D3 (252 atoms): 865 s on 16 vCPUs (AMD EPYC).", "r²SCAN+rVV10 potentials and edges of a bulk crystal in our DFT code (12 atoms): 10 s on 16 vCPUs (AMD EPYC).", "HSE06 band edges of a bulk crystal in our DFT code (12 atoms): 13 s on 16 vCPUs (Intel Xeon).", "r²SCAN+rVV10 relaxation of a slab in our DFT code, 7 runs (84 to 252 atoms): 197 to 1,781 s each on 16 vCPUs (AMD EPYC, Intel Xeon).", "r²SCAN+rVV10 single point of a slab in our DFT code, 3 runs (252 atoms): 243 to 594 s each on 60 vCPUs (AMD EPYC).", "r²SCAN+rVV10 single point of a slab in our DFT code, 4 runs (84 to 168 atoms): 75 to 128 s each on 16 vCPUs (AMD EPYC, Intel Xeon)."]}